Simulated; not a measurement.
{"formula": "MgP2", "space_group": "P4_32_12", "property": "phonon spectrum", "method": {"name": "harmonic phonons by finite displacements in r²SCAN", "program": "The DFT code for the forces and phonopy 4.13 for the interpolation, with our own scripts for the force constants and sums", "known_error": "In our tests of r²SCAN on insulators without moments, the highest optical frequency at Γ, without any longitudinal shift, was typically 1.3% from the measured one (91 crystals) and the entropy at 298 K 1.2% (62), with nine in ten within about 6 and 4%, but one soft polar mode was 30% too low."}, "notes": ["The force constants are from frozen waves at 6 distinct wavevectors, on a superlattice that is at least 10 Å across.", "The LO–TO splitting is from Born charges and ε∞ found by perturbation theory with r²SCAN.", "The optical frequencies at Γ are without the shift of the longitudinal modes.", "The sums over the modes are given whether or not the crystal survives to each temperature, and leave out anharmonicity and thermal expansion.", "An instability between the calculated wavevectors could be missed, as could a weak one to a uniform strain.", "The Debye temperature is that of a Debye spectrum with the same mean frequency, and can lie far from the usual one, which rests on the sound waves.", "The dispersion's lines are in the reciprocal axes of the conventional cell, and run from Γ up to the wave that doubles the primitive cell. A point with * is interpolated, which is least sure for the lowest branches, and can make a real mode imaginary. At ζ = 0 the longitudinal modes have their shift for that direction.", "The remaining notes are on the crystal's structure and ground state.", "The gap in r²SCAN is typically 20 to 30% too narrow, by our tests."], "values": {"has_imaginary_modes": false, "highest_frequency_cm-1": 471, "optical_frequencies_at_gamma_cm-1": [51, 51, 55, 57, 77, 77, 108, 110, 110, 131, 131, 135, 144, 144, 147, 148, 155, 155, 155, 159, 162, 171, 171, 172, 189, 251, 275, 275, 277, 283, 286, 286, 296, 299, 305, 306, 310, 310, 311, 311, 313, 327, 330, 330, 339, 346, 347, 355, 356, 356, 366, 366, 372, 415, 423, 423, 428, 440, 443, 443, 445, 460, 462, 462, 462, 464, 464, 464, 464], "highest_longitudinal_frequency_at_gamma_cm-1": 466, "frequencies_at_zone_boundary_cm-1": {"Z": [28, 28, 29, 29, 56, 56, 70, 70, 72, 72, 115, 115, 137, 137, 143, 143, 144, 144, 153, 153, 158, 158, 158, 158, 172, 172, 175, 175, 263, 263, 278, 278, 283, 283, 293, 293, 303, 303, 308, 308, 313, 313, 317, 317, 328, 328, 335, 335, 350, 350, 359, 359, 365, 365, 371, 371, 418, 418, 426, 426, 441, 441, 444, 444, 460, 460, 462, 462, 464, 464, 465, 465], "M": [62, 62, 85, 85, 97, 97, 101, 101, 112, 112, 120, 120, 127, 127, 134, 134, 135, 135, 142, 142, 158, 158, 165, 165, 236, 236, 237, 237, 240, 240, 242, 242, 271, 271, 280, 280, 285, 285, 299, 299, 302, 302, 310, 310, 326, 326, 330, 330, 353, 353, 355, 355, 370, 370, 370, 370, 424, 424, 427, 427, 428, 428, 431, 431, 468, 468, 468, 468, 471, 471, 471, 471], "A": [73, 73, 73, 73, 98, 98, 98, 98, 117, 117, 117, 117, 130, 130, 130, 130, 139, 139, 139, 139, 162, 162, 162, 162, 237, 237, 237, 237, 240, 240, 240, 240, 274, 274, 274, 274, 293, 293, 293, 293, 307, 307, 307, 307, 328, 328, 328, 328, 354, 354, 354, 354, 370, 370, 370, 370, 425, 425, 425, 425, 430, 430, 430, 430, 468, 468, 468, 468, 471, 471, 471, 471], "X": [88, 88, 88, 88, 93, 93, 98, 98, 101, 101, 112, 112, 115, 115, 151, 151, 153, 153, 158, 158, 161, 161, 177, 177, 194, 194, 211, 211, 225, 225, 250, 250, 277, 277, 286, 286, 300, 300, 303, 303, 308, 308, 322, 322, 327, 327, 341, 341, 347, 347, 351, 351, 359, 359, 363, 363, 422, 422, 424, 424, 426, 426, 437, 437, 462, 462, 465, 465, 469, 469, 469, 469], "R": [89, 89, 90, 90, 92, 92, 94, 94, 103, 103, 113, 113, 114, 114, 151, 151, 153, 153, 159, 159, 160, 160, 179, 179, 189, 189, 214, 214, 225, 225, 249, 249, 281, 281, 283, 283, 300, 300, 303, 303, 308, 308, 322, 322, 327, 327, 341, 341, 347, 347, 351, 351, 359, 359, 363, 363, 422, 422, 424, 424, 426, 426, 437, 437, 462, 462, 465, 465, 469, 469, 469, 469]}, "dispersion_cm-1": {"(ζ, 0, 0)": {"ζ = 0": [0, 0, 0, 51, 51, 55, 57, 77, 77, 108, 110, 110, 131, 131, 135, 144, 144, 147, 148, 155, 155, 155, 159, 162, 171, 171, 172, 189, 251, 275, 277, 277, 283, 286, 296, 297, 299, 305, 306, 310, 311, 311, 313, 318, 327, 330, 331, 339, 346, 347, 355, 356, 358, 366, 370, 372, 415, 423, 423, 428, 439, 443, 443, 445, 460, 462, 462, 462, 464, 464, 464, 464], "ζ = 1/4*": [52, 60, 68, 69, 72, 79, 88, 92, 97, 106, 113, 122, 126, 128, 137, 139, 142, 150, 152, 154, 156, 160, 162, 169, 170, 176, 179, 211, 248, 256, 263, 269, 277, 282, 289, 296, 299, 302, 304, 309, 310, 310, 316, 323, 325, 333, 339, 342, 344, 348, 349, 350, 355, 362, 366, 368, 418, 422, 423, 427, 432, 433, 440, 441, 462, 462, 464, 464, 465, 465, 467, 468], "ζ = 1/2": [88, 88, 88, 88, 93, 93, 98, 98, 101, 101, 112, 112, 115, 115, 151, 151, 153, 153, 158, 158, 161, 161, 177, 177, 194, 194, 211, 211, 225, 225, 250, 250, 277, 277, 286, 286, 300, 300, 303, 303, 308, 308, 322, 322, 327, 327, 341, 341, 347, 347, 351, 351, 359, 359, 363, 363, 422, 422, 424, 424, 426, 426, 437, 437, 462, 462, 465, 465, 469, 469, 469, 469]}, "(ζ, ζ, 0)": {"ζ = 0": [0, 0, 0, 51, 51, 55, 57, 77, 77, 108, 110, 110, 131, 131, 135, 144, 144, 147, 148, 155, 155, 155, 159, 162, 171, 171, 172, 189, 251, 275, 277, 277, 283, 286, 296, 297, 299, 305, 306, 310, 311, 311, 313, 318, 327, 330, 331, 339, 346, 347, 355, 356, 358, 366, 370, 372, 415, 423, 423, 428, 439, 443, 443, 445, 460, 462, 462, 462, 464, 464, 464, 464], "ζ = 1/4*": [62, 66, 73, 78, 80, 81, 90, 108, 109, 113, 118, 120, 124, 128, 132, 137, 140, 144, 148, 157, 160, 165, 168, 174, 175, 192, 194, 226, 240, 248, 255, 267, 268, 275, 283, 288, 299, 302, 303, 305, 306, 309, 321, 323, 326, 327, 336, 340, 346, 350, 352, 355, 357, 358, 367, 369, 420, 423, 424, 426, 431, 432, 434, 435, 465, 465, 465, 466, 467, 467, 468, 468], "ζ = 1/2": [62, 62, 85, 85, 97, 97, 101, 101, 112, 112, 120, 120, 127, 127, 134, 134, 135, 135, 142, 142, 158, 158, 165, 165, 236, 236, 237, 237, 240, 240, 242, 242, 271, 271, 280, 280, 285, 285, 299, 299, 302, 302, 310, 310, 326, 326, 330, 330, 353, 353, 355, 355, 370, 370, 370, 370, 424, 424, 427, 427, 428, 428, 431, 431, 468, 468, 468, 468, 471, 471, 471, 471]}, "(0, 0, ζ)": {"ζ = 0": [0, 0, 0, 51, 51, 55, 57, 77, 77, 108, 110, 110, 131, 131, 135, 144, 144, 147, 148, 155, 155, 155, 160, 162, 171, 171, 172, 189, 251, 275, 275, 278, 283, 286, 286, 296, 299, 305, 310, 310, 311, 311, 313, 320, 327, 330, 330, 339, 347, 355, 356, 356, 366, 366, 370, 372, 415, 423, 423, 428, 440, 443, 443, 445, 460, 462, 462, 462, 464, 464, 464, 466], "ζ = 1/4*": [15, 15, 28, 41, 42, 63, 64, 74, 75, 86, 110, 123, 131, 136, 138, 140, 146, 147, 150, 153, 154, 157, 159, 161, 171, 172, 172, 184, 255, 270, 277, 278, 283, 284, 289, 295, 300, 306, 306, 310, 312, 313, 314, 319, 327, 329, 332, 338, 348, 352, 356, 360, 363, 368, 369, 372, 416, 421, 425, 427, 441, 442, 444, 445, 460, 461, 462, 462, 464, 464, 465, 466], "ζ = 1/2": [28, 28, 29, 29, 56, 56, 70, 70, 72, 72, 115, 115, 137, 137, 143, 143, 144, 144, 153, 153, 158, 158, 158, 158, 172, 172, 175, 175, 263, 263, 278, 278, 283, 283, 293, 293, 303, 303, 308, 308, 313, 313, 317, 317, 328, 328, 335, 335, 350, 350, 359, 359, 365, 365, 371, 371, 418, 418, 426, 426, 441, 441, 444, 444, 460, 460, 462, 462, 464, 464, 465, 465]}}, "density_of_states": {"bin_width_cm-1": 25, "percent_of_modes": [0, 1, 3, 7, 7, 7, 8, 3, 2, 4, 3, 7, 9, 8, 9, 0, 4, 7, 11]}, "mean_frequency_cm-1": 272, "mean_frequency_by_element_cm-1": {"Mg": 241, "P": 288}, "debye_temperature_of_the_mean_frequency_K": 522, "widest_gap_cm-1": 43, "branch_groups": [{"branches": 56, "range_cm-1": [0, 372], "kinetic_energy_percent": {"P": 59, "Mg": 41}}, {"branches": 8, "range_cm-1": [415, 445], "kinetic_energy_percent": {"P": 91}}, {"branches": 8, "range_cm-1": [460, 471], "kinetic_energy_percent": {"P": 99}}], "zero_point_energy_meV_per_atom": 50.6, "vibrational_free_energy_meV_per_atom": {"50 K": 50, "100 K": 48, "200 K": 37, "298 K": 16, "600 K": -86, "1000 K": -278}, "vibrational_entropy_J_per_K_mol_atoms": {"50 K": 1.7, "100 K": 6.3, "200 K": 16.0, "298 K": 23.8, "600 K": 39.8, "1000 K": 52.2}, "isochoric_heat_capacity_J_per_K_mol_atoms": {"50 K": 3.9, "100 K": 9.9, "200 K": 17.9, "298 K": 21.2, "600 K": 23.9, "1000 K": 24.6}, "isochoric_specific_heat_at_298_K_J_per_g_K": 0.737, "mean_on_site_force_constant_N_per_m": {"Mg": 96, "P": 187}, "rms_displacement_along_one_axis_at_298_K_Å": {"Mg": 0.111, "P": 0.102}, "rms_displacement_along_one_axis_at_0_K_Å": {"Mg": 0.06, "P": 0.053}, "rms_displacement_by_axis_at_298_K_Å": {"Mg": {"c": 0.109, "perpendicular to c": 0.111}, "P": {"c": 0.104, "perpendicular to c": 0.101}}}, "structure": {"cell": {"a": 5.31, "c": 19.639}, "sites": [["Mg", "8b", 0.1256, 0.3535, 0.1991], ["P", "8b", 0.0191, 0.0225, 0.6272], ["P", "8b", 0.196, 0.7199, 0.436]], "relaxed_in": "r²SCAN", "starting_structure": "a guess, made by putting other elements into another crystal's structure, and relaxing or resizing it with learned potentials"}, "ground_state": {"method": "r²SCAN", "program": "dft", "energy_above_hull_meV_per_atom": 60, "magnetic_order": "none"}, "notes_on_the_results": {"notes": ["The zone's boundary is listed only where a wave doubles the cell. The softest mode there has 72% of its kinetic energy on P and 28% on Mg, and moves the atoms mostly perpendicular to c."]}, "run_times": {"this_property": ["r²SCAN single point (24 atoms, 64 k-points): 51 s on 4 vCPUs (AMD EPYC).", "r²SCAN single point, 83 runs: from 15 s (24 atoms, 64 k-points) to 70 s (48 atoms, 32 k-points) on 16 vCPUs (AMD EPYC), summing to 52 min.", "r²SCAN DFPT permittivity and Born charges with their ground state (24 atoms, 32 k-points, further k-points of its own for the field's response): 59 s on 16 vCPUs (AMD EPYC).", "phonopy, phonon spectrum and thermal properties from given force constants (24 atoms): 5 s on 4 vCPUs (Intel Xeon).", "phonopy, phonon density of states from given force constants (24 atoms): 2 s on 4 vCPUs (Intel Xeon).", "phonopy, phonon dispersion from given force constants (24 atoms): 2 s on 4 vCPUs (Intel Xeon).", "Together these used 14 vCPU-hours."]}}